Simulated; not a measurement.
{"formula": "Ce2PdS4", "space_group": "Fdd2", "property": "magnetic ground state among collinear orders", "method": {"name": "r²SCAN", "program": "dft", "known_error": "On compounds of Ce, Yb and the actinides in our tests, it told rightly whether a magnet has a net moment or is an antiferromagnet in 29 of 41, and gave moments to 30 of 43 that have no magnetic order. Its competing phases and elements may have used any of our builds. Put on one zero, their energies agreed within 0.13 meV per atom in nine of ten, but about one magnetic run in fifty ended in another state."}, "notes": ["The moments are spins alone, and a site's is that within a sphere whose radius is about 0.4 of its atom's shortest bond.", "r²SCAN leaves the 4f electron of trivalent Ce at the Fermi level, which can make an insulator a metal. A partly filled 4f shell has several states in r²SCAN, and a calculation can end in one that is up to 0.1 eV per atom above the lowest."], "caution": "Some of these results are doubtful; see the notes after them.", "values": {"magnetic_order": "antiferromagnetic", "kind_of_order_is_decided_in_this_method": true, "net_moment_μB_per_formula_unit": 0.0, "site_moments_μB": {"Ce": [0.18, -0.18]}, "list_of_orders": [{"order": "the ground state's order (spins opposed in all of the Ce–Ce pairs at 4.38 Å, all at 4.41 Å, all at 4.44 Å, all at 5.24 Å and all at 6.12 Å)", "energy_meV_per_magnetic_atom": -1.0}, {"order": "spins opposed in none of the Ce–Ce pairs at 4.41 Å, none at 4.44 Å and all at 6.12 Å (0.2 μB on only half of the Ce)", "energy_meV_per_magnetic_atom": -0.9}, {"order": "no moments", "energy_meV_per_magnetic_atom": 0}]}, "structure": {"cell": {"a": 10.906, "b": 13.295, "c": 8.46}, "sites": [["Ce", "16b", 0.0486, 0.2265, 0], ["Pd", "8a", 0, 0, 0.1156], ["S", "16b", 0.0261, 0.1259, 0.7132], ["S", "16b", 0.0849, 0.1391, 0.2979]], "relaxed_in": "r²SCAN", "starting_structure": "a guess, made by putting other elements into another crystal's structure, and relaxing or resizing it with learned potentials"}, "ground_state": {"method": "r²SCAN", "program": "dft", "energy_above_hull_meV_per_atom": 72}, "notes_on_the_results": {"notes": ["By their coarse meshes of k-points, the list's energies can be several meV off.", "Spins are parallel out to 4.28 Å, and opposed in all of the Ce–Ce pairs at 4.38 Å and in all at 4.41 Å. The spins form (100) layers 1.1 to 1.7 Å apart, two up and two down. The pairs that S bridges at over 140° are Ce–S–Ce at 5.24 Å (141°), all opposed; and Ce–S–Ce at 5.46 Å (148°), all parallel.", "This is the lowest state found from 11 collinear starts. The list's distances and energies, per Ce, are from rougher runs with fewer k-points, on the structure relaxed from parallel spins. With the full k-points, and relaxed only where that promised a gain, this state lies 1.0 meV per Ce below the state without moments. Relaxing this order promised next to no gain, so its structure is the one to which the parallel start relaxed.", "In r²SCAN, a gap as narrow as this crystal's is often half the real one, or less.", "Its Ce comes out tetravalent, with no moment, which is doubtful in a compound without N, O, F or Cl: in our tests Ce was trivalent in all 30 such compounds that had a gap and a measured structure, though most of their formulas ask for that. So the real crystal, if it exists, may have moments on Ce, and then a narrower gap or none, whatever the method's usual error."]}}